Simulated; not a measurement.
{"series": "Wet etching by F⁻, with 3 further water molecules: GeH–SiH₃, with SiH₃ or GeH₃ on the centre", "what_changes": "the number of GeH₃ groups on the centre", "about": "These values are gathered from the members' own records, and the series may have further members that aren't given here. A pair of members is compared in the methods that have both. The methods disagree on it if two put it in opposite orders, each by more than any stated margin, and it's otherwise too close to tell if one is within that margin. Signs are counted likewise. A percentage is null where the mean size is within the margin. Agreement between methods doesn't show that they're right.", "quantities": [{"quantity": "the free-energy barrier at 25 °C, in kJ/mol, as the largest rise from the separate reactants, their complex or an intermediate", "methods_and_checks": ["Each cluster is a free molecule, whose name gives the bond that breaks after a dash, or as atoms 1 and 2 of its SMILES, and one step's rate isn't a film's etch rate. The functionals' values are def2-TZVPD single points by PySCF 2.15.1, in SMD water unless another continuum is named, on B3LYP-D4's structures, which a learned potential proposed, and with B3LYP-D4's vibrations. Any CCSD(T) is Psi4 1.11's DLPNO, with MP2's correction to the basis limit and ωB97M-V's solvation. The separate reactants are the cluster alone, and the etchant with its waters, each at 1 mol/L but for water, which is pure. Every method's barrier is along the path whose top is the lowest found by ωB97M-V, though it may start from a minimum beside that path, and every method's highest free energy is on that same path, which needn't be the lowest by the other methods. These calculations missed their check against measurements. ωB97M-V's barriers are 13 kJ/mol (17%) off on average for molecules in water, and order 49 of 53 clearly different pairs rightly, but its differences are about as far off as the measured ones are large. Against films' etch rates it's 27 kJ/mol (30%) off for Si, Ge and their compounds, and 44 (54%) too low for metals' oxides. It orders only 24 of 35 clear pairs of films rightly, and wrongly makes nitride faster than silica in dilute HF, and Ge slower than Si in H₂O₂."], "members": [{"member": "GeH(SiH₃)₂–SiH₃", "note": "Direct.", "ωB97M-V": 173.5, "PBE0-D3(BJ)": 181.0, "r²SCAN-D4": 180.3, "LC-ωPBE-D3(BJ)": 193.1, "ωB97M-V in C-PCM": 175.6}, {"member": "GeH(GeH₃)(SiH₃)–SiH₃", "note": "Direct.", "ωB97M-V": 175.6, "PBE0-D3(BJ)": 182.0, "r²SCAN-D4": 181.3, "LC-ωPBE-D3(BJ)": 193.8, "ωB97M-V in C-PCM": 179.3}, {"member": "GeH(GeH₃)₂–SiH₃", "note": "Direct.", "ωB97M-V": 174.5, "PBE0-D3(BJ)": 181.1, "r²SCAN-D4": 180.3, "LC-ωPBE-D3(BJ)": 192.6, "ωB97M-V in C-PCM": 179.8}], "agreement": {"margin": 4.0, "all methods": {"on_each_member's_sign": {"agree": 3, "disagree": 0}, "on_each_pair's_order": {"agree": 0, "disagree": 0, "too_close_to_tell": 3}}, "PBE0-D3(BJ) against ωB97M-V": {"on_each_member's_sign": {"agree": 3, "disagree": 0}, "on_each_pair's_order": {"agree": 0, "disagree": 0, "too_close_to_tell": 3}, "mean_difference": 6.83, "mean_absolute_difference_as_percent_of_the_mean_size": 3.9, "mean_absolute_difference_in_changes_between_members_as_percent_of_their_mean_size": null}, "r²SCAN-D4 against ωB97M-V": {"on_each_member's_sign": {"agree": 3, "disagree": 0}, "on_each_pair's_order": {"agree": 0, "disagree": 0, "too_close_to_tell": 3}, "mean_difference": 6.1, "mean_absolute_difference_as_percent_of_the_mean_size": 3.5, "mean_absolute_difference_in_changes_between_members_as_percent_of_their_mean_size": null}, "LC-ωPBE-D3(BJ) against ωB97M-V": {"on_each_member's_sign": {"agree": 3, "disagree": 0}, "on_each_pair's_order": {"agree": 0, "disagree": 0, "too_close_to_tell": 3}, "mean_difference": 18.6, "mean_absolute_difference_as_percent_of_the_mean_size": 10.7, "mean_absolute_difference_in_changes_between_members_as_percent_of_their_mean_size": null}, "ωB97M-V in C-PCM against ωB97M-V": {"on_each_member's_sign": {"agree": 3, "disagree": 0}, "on_each_pair's_order": {"agree": 0, "disagree": 0, "too_close_to_tell": 3}, "mean_difference": 3.7, "mean_absolute_difference_as_percent_of_the_mean_size": 2.1, "mean_absolute_difference_in_changes_between_members_as_percent_of_their_mean_size": null}}}, {"quantity": "the path's highest free energy above the separate reactants at 25 °C, in kJ/mol", "methods_and_checks": ["Each cluster is a free molecule, whose name gives the bond that breaks after a dash, or as atoms 1 and 2 of its SMILES, and one step's rate isn't a film's etch rate. The functionals' values are def2-TZVPD single points by PySCF 2.15.1, in SMD water unless another continuum is named, on B3LYP-D4's structures, which a learned potential proposed, and with B3LYP-D4's vibrations. Any CCSD(T) is Psi4 1.11's DLPNO, with MP2's correction to the basis limit and ωB97M-V's solvation. The separate reactants are the cluster alone, and the etchant with its waters, each at 1 mol/L but for water, which is pure. Every method's barrier is along the path whose top is the lowest found by ωB97M-V, though it may start from a minimum beside that path, and every method's highest free energy is on that same path, which needn't be the lowest by the other methods. These calculations missed their check against measurements. ωB97M-V's barriers are 13 kJ/mol (17%) off on average for molecules in water, and order 49 of 53 clearly different pairs rightly, but its differences are about as far off as the measured ones are large. Against films' etch rates it's 27 kJ/mol (30%) off for Si, Ge and their compounds, and 44 (54%) too low for metals' oxides. It orders only 24 of 35 clear pairs of films rightly, and wrongly makes nitride faster than silica in dilute HF, and Ge slower than Si in H₂O₂."], "members": [{"member": "GeH(SiH₃)₂–SiH₃", "ωB97M-V": 173.5, "PBE0-D3(BJ)": 181.0, "r²SCAN-D4": 180.3, "LC-ωPBE-D3(BJ)": 193.1, "ωB97M-V in C-PCM": 175.6}, {"member": "GeH(GeH₃)(SiH₃)–SiH₃", "ωB97M-V": 175.6, "PBE0-D3(BJ)": 182.0, "r²SCAN-D4": 181.3, "LC-ωPBE-D3(BJ)": 193.8, "ωB97M-V in C-PCM": 179.3}, {"member": "GeH(GeH₃)₂–SiH₃", "ωB97M-V": 174.5, "PBE0-D3(BJ)": 181.1, "r²SCAN-D4": 180.3, "LC-ωPBE-D3(BJ)": 192.6, "ωB97M-V in C-PCM": 179.8}], "agreement": {"margin": 4.0, "all methods": {"on_each_member's_sign": {"agree": 3, "disagree": 0}, "on_each_pair's_order": {"agree": 0, "disagree": 0, "too_close_to_tell": 3}}, "PBE0-D3(BJ) against ωB97M-V": {"on_each_member's_sign": {"agree": 3, "disagree": 0}, "on_each_pair's_order": {"agree": 0, "disagree": 0, "too_close_to_tell": 3}, "mean_difference": 6.83, "mean_absolute_difference_as_percent_of_the_mean_size": 3.9, "mean_absolute_difference_in_changes_between_members_as_percent_of_their_mean_size": null}, "r²SCAN-D4 against ωB97M-V": {"on_each_member's_sign": {"agree": 3, "disagree": 0}, "on_each_pair's_order": {"agree": 0, "disagree": 0, "too_close_to_tell": 3}, "mean_difference": 6.1, "mean_absolute_difference_as_percent_of_the_mean_size": 3.5, "mean_absolute_difference_in_changes_between_members_as_percent_of_their_mean_size": null}, "LC-ωPBE-D3(BJ) against ωB97M-V": {"on_each_member's_sign": {"agree": 3, "disagree": 0}, "on_each_pair's_order": {"agree": 0, "disagree": 0, "too_close_to_tell": 3}, "mean_difference": 18.6, "mean_absolute_difference_as_percent_of_the_mean_size": 10.7, "mean_absolute_difference_in_changes_between_members_as_percent_of_their_mean_size": null}, "ωB97M-V in C-PCM against ωB97M-V": {"on_each_member's_sign": {"agree": 3, "disagree": 0}, "on_each_pair's_order": {"agree": 0, "disagree": 0, "too_close_to_tell": 3}, "mean_difference": 3.7, "mean_absolute_difference_as_percent_of_the_mean_size": 2.1, "mean_absolute_difference_in_changes_between_members_as_percent_of_their_mean_size": null}}}]}